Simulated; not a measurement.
{"material": "Pm-3m Sc₃InN(110) on Cmcm YBO₃(100)", "family": "metals on semiconductors and insulators", "design": {"substrate": "YBO3", "film": "Sc3InN", "fit": 1}, "method": "One abrupt interface between two stoichiometric slabs in vacuum, at 0 K, with the film strained to the substrate. Indices are on the axes of each space group's standard setting. Each crystal was relaxed beforehand in r²SCAN+rVV10 in VASP. The learned potential PET-MAD ranked its faces and endings, and with D3 chose the arrangement, and but for magnetic metals and some other magnets set the film's thinning and inner displacements and each slab's far face, which DFT holds as they are. r²SCAN+rVV10 in our DFT code (PAW, 480 eV, dipole correction) relaxed up to 6 Å on each side of the interface, and the same atoms of each slab alone, for up to three pairs of endings. The values are those of the pair with the highest work of separation less the cost of its two cuts, which is the potential's less what the bare slabs gain in DFT. Band edges are those of the unstrained bulk crystals in HSE06, plus any spin–orbit shift from r²SCAN in VASP, lined up by the atoms' potentials in each slab's middle, and followed to the interface along any field there.", "check_against_measurements": {"summary": "The barriers were compared with published measurements on 249 pairs, whatever face was measured and with a pair's two barriers related by its measured gap, and were 0.45 eV off for electrons and 0.53 for holes (root mean square), with the largest misses on wide gaps. Their differences between two substrates under one metal beat predicting none, though for electrons only narrowly without the gaps of over 5 eV, but those between two metals on one substrate didn't: they were 0.44 eV off against 0.38, though 70% of those measured at 0.2 eV or more had the right sign. The works were compared with those of 62 pairs, mostly from liquid drops on ceramics or glass and then raised by 28% (the median by which the solid metals' calculated surface energies exceed their liquids' measured surface tensions), and were 0.76 J/m² too high on average, most of all on nitrides, SiC and diamond, and their differences were worse than predicting none (1.04 against 0.54 J/m²). The dipole is unchecked. Where two metals' barriers were calculated to differ by 0.65 eV or more, the measured difference was typically a third of that, so a ranking of metals is the calculation's, and may not hold in real contacts. The 25 electron barriers that were calculated at 0.6 eV or less, with 1.5 eV or more for holes, were 0.5 eV too low on average. About a fifth of the library was added after this comparison: most of its magnets, ordered alloys and semimetals, every crystal of over 24 atoms, and those with Pr, Nd or a noble gas. Eleven electron barriers with those metals, seven of them Cr's, were then 0.77 eV off, or 0.43 without Cr on BN, which was 2.2 eV too low. Three more were stopped unfinished.", "properties": {"electron barrier": {"bar": "missed, with an error in a change of substrate of 0.63 eV, against a bar of 0.40 and 1.31 for predicting no change", "least_change_taken_as_resolved": "0.65 eV"}, "hole barrier": {"bar": "missed, with an error in a change of substrate of 0.80 eV, against a bar of 0.40 and 1.71 for predicting no change", "least_change_taken_as_resolved": "0.8 eV"}}, "failed": {"a barrier's change between two metals on one substrate": "an error of 0.44 eV, against a bar of 0.40 and 0.38 for predicting no change", "work of separation": "an error in a change of 1.04 J/m², against a bar of 0.45 and 0.54 for predicting no change"}}, "known_limit": "Against measurements of liquid metals on crystals with a gap, this method's works of separation did worse than predicting no change. They are those of ideal, clean faces, and can be many times the measured ones, above all on diamond, SiC and nitrides. Our DFT code often warns that a k-mesh, which is shifted off Γ, lacks the crystal's symmetry. For 107 bulk crystals with that warning, the HSE06 gaps were within 0.1 eV of VASP's. Its effect on the slabs is untested.", "warnings": ["Only those faces of YBO₃ that have small cells were tried, so it may have one of lower energy.", "Nothing tests how far the two crystals would react in time, or whether this interface could be grown. Other faces, endings or oxygen contents can give very different values."], "substrate": {"formula": "YBO3", "space_group": "Cmcm", "lattice_lengths_A": [11.308, 6.519, 8.816], "face": "(100)", "cells_in_the_ending": 1, "outer_planes_before_relaxing": "Y₂O₄, B₂O₂ at 0.7 Å, Y₂B₂O₆ at 2.0 Å", "on_the_relaxed_bare_face": "each element's outermost atom lies at a depth of 0.0 Å for O, 0.3 Å for Y and 0.6 Å for B", "hse06_gap_eV": 7.12, "r2scan_rvv10_gap_without_spin_orbit_coupling_eV": 5.88, "spin_orbit_coupling_included": true, "bare_ionisation_energy_eV": 7.07, "bare_electron_affinity_eV": -0.05}, "film": {"formula": "Sc3InN", "space_group": "Pm-3m", "lattice_lengths_A": [4.453, 4.453, 4.453], "face": "(110)", "cells_in_the_ending": 1, "outer_planes_before_relaxing": "Sc, ScInN at 1.6 Å (the cut goes through a plane of Sc₂, and leaves it partly filled, with Sc)", "on_the_relaxed_bare_face": "each element's outermost atom lies at a depth of 0.0 Å for Sc, 1.4 Å for In and 1.4 Å for N", "note": "The lattice lengths are the unstrained crystal's, and the bare levels the strained film's.", "bare_work_function_eV": 2.94}, "fit": "2 cells of Sc₃InN(110) on 1 of YBO₃(100), with [1-10] along [010], in 57.5 Å² and 160 atoms; the film is strained by +3.5% and −1.0% in the plane and −0.1% along its normal", "values": {"electron_barrier_eV": 2.27, "hole_barrier_eV": 4.85, "work_of_separation_J_per_m2": 2.3, "shortest_distance_across_A": 2.02, "interface_dipole_eV": 0.71}, "standard_errors": {}, "definitions": {"electron_barrier_eV": "The substrate's conduction edge less the Fermi level.", "hole_barrier_eV": "The Fermi level less the substrate's valence edge.", "work_of_separation_J_per_m2": "The energy to part the interface into two relaxed slabs, with the film still strained.", "shortest_distance_across_A": "The shortest distance between an atom of the substrate and one of the film.", "interface_dipole_eV": "How far joining raises the film's levels against the substrate's, from where a common vacuum level puts them."}, "search": ["the learned potential PET-MAD, with D3's dispersion, relaxed 32 placings, and has a work of separation of 2.44 J/m² for this one", "YBO₃ ends, before relaxing and in one cell of its face, in Y₂O₄, B₂O₂ at 0.7 Å, Y₂B₂O₆ at 2.0 Å", "Sc₃InN ends, before relaxing and in one cell of its face, in Sc, ScInN at 1.6 Å (the cut goes through a plane of Sc₂, and leaves it partly filled, with Sc)"], "other_endings": [], "bonding": "shortest distance across 2.02 Å (Sc–O, the film's atom first); contacts within 1.17 times their covalent radii and 0.7 Å of both atoms' shortest: Sc–O 7.0 per nm² at 2.02–2.07 Å, N–Y 1.7 per nm² at 3.00 Å, Sc–Y 3.5 per nm² at 3.55–3.86 Å, In–Y 1.7 per nm² at 3.82 Å", "structure": {"cell_A": [[6.519, 0.0, 0.0], [0.0, 8.816, 0.0], [0.0, 0.0, 48.0]], "symbols": "O O O O Y Y B B O O Y Y B B O O O O O O O O B B Y Y O O O O O O O O Y Y B B O O Y Y B B O O O O O O O O B B Y Y O O O O O O O O Y Y B B O O Y Y B B O O O O O O O O B B Y Y O O O O O O O O Y Y B B O O Y Y B B O O O O O O O O B B Y Y O O O O Sc Sc In N Sc Sc Sc In N Sc Sc Sc In N Sc Sc Sc In N Sc Sc Sc In N Sc Sc Sc In N Sc Sc Sc In N Sc Sc Sc In N Sc", "substrate_atoms": 120, "positions_from_the_learned_potential_A": [[4.48, 5.33, 6.78], [4.48, 7.89, 6.78], [2.04, 3.49, 6.78], [2.04, 0.92, 6.78], [6.52, 0.0, 7.11], [0.0, 4.41, 7.11], [1.79, 2.2, 7.34], [4.73, 6.61, 7.34], [0.22, 2.2, 7.52], [6.3, 6.61, 7.52], [3.26, 0.0, 8.57], [3.26, 4.41, 8.58], [0.53, 6.61, 8.82], [5.99, 2.2, 8.82], [4.06, 6.61, 8.72], [2.46, 2.2, 8.72], [1.22, 7.89, 8.81], [5.3, 0.93, 8.81], [5.3, 3.49, 8.81], [1.22, 5.34, 8.81], [6.16, 6.61, 9.99], [0.36, 2.2, 9.99], [4.64, 6.61, 10.12], [1.88, 2.2, 10.12], [6.52, 8.82, 10.74], [0.0, 4.41, 10.74], [2.23, 3.45, 10.74], [2.22, 0.96, 10.74], [4.29, 5.37, 10.74], [4.29, 7.85, 10.74], [1.03, 5.36, 12.44], [1.03, 7.86, 12.44], [5.49, 3.45, 12.44], [5.49, 0.95, 12.44], [3.26, 0.0, 12.5], [3.26, 4.41, 12.5], [5.13, 2.2, 13.06], [1.39, 6.61, 13.06], [3.63, 2.2, 13.19], [2.89, 6.61, 13.19], [0.0, 0.0, 14.42], [0.0, 4.41, 14.42], [3.76, 6.61, 14.42], [2.76, 2.2, 14.42], [0.77, 6.61, 14.42], [5.75, 2.2, 14.42], [4.47, 7.88, 14.42], [2.05, 0.94, 14.42], [2.05, 3.47, 14.42], [4.47, 5.34, 14.42], [2.89, 6.61, 15.65], [3.63, 2.2, 15.65], [1.39, 6.61, 15.79], [5.13, 2.2, 15.79], [3.26, 0.0, 16.35], [3.26, 4.41, 16.35], [5.49, 3.45, 16.41], [5.49, 0.95, 16.41], [1.03, 5.36, 16.41], [1.03, 7.86, 16.41], [4.29, 5.36, 18.09], [4.29, 7.86, 18.09], [2.23, 3.45, 18.09], [2.23, 0.95, 18.09], [0.0, 0.0, 18.15], [0.0, 4.41, 18.15], [1.87, 2.2, 18.71], [4.65, 6.61, 18.71], [0.37, 2.2, 18.85], [6.15, 6.61, 18.85], [3.26, 0.0, 20.08], [3.26, 4.41, 20.08], [0.5, 6.61, 20.08], [6.02, 2.2, 20.08], [4.03, 6.61, 20.08], [2.49, 2.2, 20.08], [1.21, 7.88, 20.08], [5.31, 0.94, 20.08], [5.31, 3.47, 20.08], [1.21, 5.34, 20.08], [6.15, 6.61, 21.31], [0.37, 2.2, 21.31], [4.65, 6.61, 21.44], [1.87, 2.2, 21.44], [0.0, 0.0, 22.0], [0.0, 4.41, 22.0], [2.23, 3.45, 22.06], [2.23, 0.95, 22.06], [4.29, 5.36, 22.06], [4.29, 7.86, 22.06], [1.06, 5.36, 23.75], [1.06, 7.87, 23.75], [5.49, 3.44, 23.86], [5.49, 0.97, 23.85], [3.25, 0.0, 23.77], [3.25, 4.41, 23.77], [5.09, 2.2, 24.46], [1.42, 6.61, 24.36], [3.61, 2.2, 24.56], [2.92, 6.61, 24.54], [6.51, 8.8, 25.64], [6.5, 4.42, 25.64], [3.74, 6.62, 25.8], [2.72, 2.21, 25.77], [0.74, 6.61, 25.68], [5.7, 2.2, 25.94], [4.43, 7.9, 25.86], [2.03, 0.93, 25.78], [2.03, 3.48, 25.78], [4.43, 5.33, 25.86], [2.83, 6.61, 27.0], [3.53, 2.21, 27.02], [1.35, 6.61, 27.03], [5.0, 2.21, 27.25], [3.13, 0.0, 27.73], [3.14, 4.41, 27.74], [5.26, 3.41, 28.03], [5.25, 1.01, 28.05], [0.97, 5.33, 27.6], [0.96, 7.89, 27.59], [3.48, 8.81, 41.22], [1.61, 6.61, 40.06], [4.89, 6.61, 39.89], [1.85, 8.81, 39.94], [0.0, 0.0, 38.57], [3.3, 0.0, 38.3], [5.03, 6.61, 36.83], [1.7, 6.61, 36.86], [5.0, 8.81, 36.83], [3.39, 0.0, 35.28], [0.13, 0.0, 35.28], [1.77, 6.61, 33.7], [5.0, 6.61, 33.76], [1.73, 0.02, 33.72], [0.06, 0.09, 32.21], [3.27, 0.14, 31.98], [4.79, 6.61, 30.75], [1.71, 6.61, 30.72], [5.01, 0.0, 30.73], [6.47, 8.55, 29.21], [3.48, 4.41, 41.22], [1.61, 2.21, 40.06], [4.89, 2.2, 39.89], [1.85, 4.4, 39.94], [0.0, 4.41, 38.57], [3.3, 4.41, 38.3], [5.03, 2.2, 36.83], [1.7, 2.2, 36.86], [5.0, 4.41, 36.83], [3.39, 4.41, 35.28], [0.13, 4.41, 35.28], [1.74, 2.2, 33.77], [4.96, 2.2, 33.71], [1.73, 4.38, 33.72], [0.06, 4.32, 32.21], [3.27, 4.27, 31.98], [4.95, 2.2, 30.16], [1.71, 2.2, 30.26], [5.0, 4.4, 30.73], [6.47, 4.68, 29.21]], "relaxed_positions_A": [[4.48, 5.33, 6.78], [4.48, 7.89, 6.78], [2.04, 3.49, 6.78], [2.04, 0.92, 6.78], [6.52, 0.0, 7.11], [0.0, 4.41, 7.11], [1.79, 2.2, 7.34], [4.73, 6.61, 7.34], [0.22, 2.2, 7.52], [6.3, 6.61, 7.52], [3.26, 0.0, 8.57], [3.26, 4.41, 8.58], [0.53, 6.61, 8.82], [5.99, 2.2, 8.82], [4.06, 6.61, 8.72], [2.46, 2.2, 8.72], [1.22, 7.89, 8.81], [5.3, 0.93, 8.81], [5.3, 3.49, 8.81], [1.22, 5.34, 8.81], [6.16, 6.61, 9.99], [0.36, 2.2, 9.99], [4.64, 6.61, 10.12], [1.88, 2.2, 10.12], [6.52, 8.82, 10.74], [0.0, 4.41, 10.74], [2.23, 3.45, 10.74], [2.22, 0.96, 10.74], [4.29, 5.37, 10.74], [4.29, 7.85, 10.74], [1.03, 5.36, 12.44], [1.03, 7.86, 12.44], [5.49, 3.45, 12.44], [5.49, 0.95, 12.44], [3.26, 0.0, 12.5], [3.26, 4.41, 12.5], [5.13, 2.2, 13.06], [1.39, 6.61, 13.06], [3.63, 2.2, 13.19], [2.89, 6.61, 13.19], [0.0, 0.0, 14.42], [0.0, 4.41, 14.42], [3.76, 6.61, 14.42], [2.76, 2.2, 14.42], [0.77, 6.61, 14.42], [5.75, 2.2, 14.42], [4.47, 7.88, 14.42], [2.05, 0.94, 14.42], [2.05, 3.47, 14.42], [4.47, 5.34, 14.42], [2.89, 6.61, 15.65], [3.63, 2.2, 15.65], [1.39, 6.61, 15.79], [5.13, 2.2, 15.79], [3.26, 0.0, 16.35], [3.26, 4.41, 16.35], [5.49, 3.45, 16.41], [5.49, 0.95, 16.41], [1.03, 5.36, 16.41], [1.03, 7.86, 16.41], [4.29, 5.36, 18.09], [4.29, 7.86, 18.09], [2.23, 3.45, 18.09], [2.23, 0.95, 18.09], [0.0, 0.0, 18.15], [0.0, 4.41, 18.15], [1.87, 2.2, 18.71], [4.65, 6.61, 18.71], [0.37, 2.2, 18.85], [6.15, 6.61, 18.85], [3.26, 0.0, 20.08], [3.26, 4.41, 20.08], [0.5, 6.61, 20.08], [6.02, 2.2, 20.08], [4.03, 6.61, 20.08], [2.49, 2.2, 20.08], [1.21, 7.88, 20.08], [5.31, 0.94, 20.08], [5.31, 3.47, 20.08], [1.21, 5.34, 20.08], [6.15, 6.61, 21.31], [0.37, 2.2, 21.31], [4.65, 6.61, 21.44], [1.87, 2.2, 21.44], [0.0, 0.0, 22.0], [0.0, 4.41, 22.0], [2.23, 3.45, 22.06], [2.23, 0.95, 22.06], [4.29, 5.36, 22.06], [4.29, 7.86, 22.06], [1.05, 5.38, 23.71], [1.05, 7.87, 23.73], [5.5, 3.45, 23.78], [5.51, 0.97, 23.77], [3.26, 0.01, 23.82], [3.25, 4.39, 23.83], [5.11, 2.2, 24.4], [1.41, 6.62, 24.34], [3.64, 2.19, 24.52], [2.91, 6.62, 24.49], [6.53, 8.82, 25.66], [6.52, 4.4, 25.68], [3.77, 6.62, 25.73], [2.73, 2.22, 25.75], [0.76, 6.61, 25.68], [5.71, 2.19, 25.8], [4.47, 7.9, 25.75], [2.08, 0.91, 25.77], [1.98, 3.43, 25.62], [4.45, 5.35, 25.77], [2.87, 6.65, 26.94], [3.56, 2.3, 27.0], [1.4, 6.61, 27.01], [5.03, 2.24, 27.13], [3.24, -0.04, 27.75], [3.36, 4.61, 27.97], [5.43, 3.47, 27.79], [5.34, 1.01, 27.85], [1.08, 5.33, 27.59], [1.02, 7.89, 27.59], [3.33, 8.8, 41.16], [1.46, 6.6, 40.0], [4.73, 6.6, 39.83], [1.69, 8.8, 39.87], [-0.15, -0.01, 38.51], [3.15, -0.01, 38.23], [4.87, 6.6, 36.76], [1.55, 6.6, 36.79], [4.85, 8.8, 36.76], [3.23, -0.01, 35.22], [-0.03, -0.01, 35.22], [1.62, 6.6, 33.66], [4.83, 6.6, 33.67], [1.59, -0.0, 33.66], [-0.07, -0.0, 32.15], [3.14, 0.05, 31.96], [4.71, 6.61, 30.58], [1.61, 6.61, 30.66], [4.88, -0.02, 30.62], [6.46, 8.64, 29.12], [3.33, 4.39, 41.16], [1.46, 2.19, 40.0], [4.73, 2.19, 39.83], [1.69, 4.39, 39.87], [-0.15, 4.4, 38.51], [3.15, 4.4, 38.23], [4.87, 2.19, 36.76], [1.55, 2.19, 36.79], [4.85, 4.39, 36.76], [3.23, 4.4, 35.22], [-0.03, 4.4, 35.22], [1.59, 2.19, 33.66], [4.83, 2.2, 33.62], [1.58, 4.39, 33.65], [-0.09, 4.38, 32.14], [3.13, 4.34, 31.94], [4.85, 2.18, 30.38], [1.57, 2.19, 30.36], [4.86, 4.4, 30.56], [6.51, 4.58, 29.13]], "largest_force_eV_per_A": 0.17}, "run_times": ["structure search with the learned potential PET-MAD and D3 (160 atoms): 452 s on 16 vCPUs (Intel Xeon).", "r²SCAN+rVV10 potentials and edges of a bulk crystal in our DFT code (30 atoms): 10 s on 16 vCPUs (Intel Xeon).", "HSE06 band edges of a bulk crystal in our DFT code (30 atoms): 8 s on 60 vCPUs (AMD EPYC).", "r²SCAN+rVV10 relaxation of a slab in our DFT code, 4 runs (40 to 160 atoms): 105 to 2,074 s each on 16 vCPUs (Intel Xeon).", "r²SCAN+rVV10 single point of a slab in our DFT code, 3 runs (40 to 160 atoms): 53 to 718 s each on 16 vCPUs (AMD EPYC, Intel Xeon)."]}